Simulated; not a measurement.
{"property": "how strain changes a point defect's energies", "host": "α-quartz", "formula": "SiO2", "defect": "B on a site of Si paired with an interstitial Na", "symbol": "B_Si–Na_i", "method": "Plane-wave PAW DFT, in a supercell of 144 sites with one k-point away from Γ, Gaussian smearing of 0.01 eV and no symmetry, at 0 K and without vibrations, dispersion or spin–orbit coupling. Each charge starts from its own lowest site, structure and spin, which a search of many sites, rebonded shapes and random moves had found in r²SCAN and HSE06, without strain and with an older build. HSE06 relaxed the atoms to 0.005 eV/Å without strain, and to 0.01 at each strain of the series. DD-r²SCAN and r²SCAN each moved the atoms again, without strain. Each method has its own lattice and elastic constants, and its cutoff's middle is 510 eV in HSE06, 570 eV in DD-r²SCAN and 570 eV in r²SCAN. DD-r²SCAN is a dielectric-dependent global hybrid on r²SCAN, whose 41.7% of exact exchange is the inverse of r²SCAN's optical permittivity. G₀W₀ gives only the slope of the host's gap, on r²SCAN's orbitals and lattice and among 4×4×2 k-points, and warned that its gap or screening isn't converged. Each relaxed cell was searched for lower electronic states, with an open shell's net spin held. A strained one starts from the unstrained structure and magnetic order, so another form may come lower under strain. Dipoles come from the stress less the perfect supercell's, averaged over the defect's own symmetry. Charged formation energies have Kumagai and Oba's correction, with r²SCAN's static permittivity and its slope in the strain. Their dipoles take the band edge's own slope, in place of the program's estimated offset.", "known_error": "Against measurements, and as a share of their mean size, HSE06 missed the volumes of 12 dopants in Si, Ge, GaAs and diamond by 20% on average, the pressure shifts of 16 levels in Si, Ge, GaAs and InP by 19%, and the traceless dipoles of 6 defects in Si and diamond by 26%, with every clear sign right. Most of those levels' shifts are largely the band's own. No other host was checked, and so no oxide or nitride.", "definitions": "Strain and stress are positive in tension. The conventional cell's a lies along x and its b in the plane of x and y, and tensors are listed as xx, yy, zz, yz, xz and xy. The elastic dipole is minus the formation energy's slope in the strain, with the atoms' chemical potentials fixed. The relaxation volume is that energy's slope in the pressure, where 1 Å³ is 6.24 meV/GPa. It's the crystal's change of volume at a fixed number of sites. An atom's listed neighbours are only its nearest, and may leave out bonds that are over about a tenth longer. A charged defect's values depend on where its electrons go, and have the Fermi level tied to the valence band's top unless they name the conduction band. Where a strain splits either edge, dipoles and slopes take its mean, while the series takes the highest valence state and the lowest conduction one. Under biaxial strain the crystal is a film on the named plane with a free face, and under uniaxial stress a bar along the named direction with free sides, both by linear elasticity. Slopes are for the printed orientation under each equivalent plane or direction. The series takes at each sign the one that lowers the energy most, as if the defect could turn. Each charge is oriented and turned by itself, so the difference of two charges' printed slopes needn't be a level's. The values hold only for the printed form and its copies under the host's symmetry. Any form on an unlike site or along an unlike bond wasn't strained, though it can lie close in energy and have slopes of the other sign.", "notes": ["In this host relaxation volumes, and the slopes that follow from them, can depend on the supercell's size. In r²SCAN a larger supercell changed 5 of 14 tested states' relaxation volumes in this host by 12 to 26%.", "A charged state's volume from the pressure series' energies is rough in this host. A level that involves a strongly relaxed state can depend on the cell. ", "By the search it can also take the charge -2, at which it wasn't strained.", "All the methods share a supercell and k-point that needn't have the host's symmetry. Where an unpaired electron has nearly equal orbitals to choose from, that can pick one or turn the dipole."], "host_crystal": {"space_group": "P3_221", "a_b_c_Å": {"HSE06": [4.982, 4.982, 5.467], "DD-r²SCAN": [4.904, 4.904, 5.392], "r²SCAN": [4.919, 4.919, 5.416]}, "volume_per_atom_Å3": {"HSE06": 13.06, "DD-r²SCAN": 12.48, "r²SCAN": 12.61}, "bulk_modulus_GPa": {"HSE06": 32, "DD-r²SCAN": 36, "r²SCAN": 38}, "elastic_constants_in_HSE06_GPa": {"C11": 87, "C12": -3, "C13": 7, "C14": 20, "C24": -20, "C33": 94, "C44": 55, "C56": 20, "C66": 45}, "band_gap_eV": {"HSE06": 7.7, "DD-r²SCAN": 10.63, "r²SCAN": 6.61}, "gap_under_pressure_meV_per_GPa": {"HSE06": 105.0, "DD-r²SCAN": 129.0, "r²SCAN": 93.1, "G₀W₀": 77.2}, "dipole_to_add_per_unit_charge_for_the_conduction_band_in_HSE06_eV": [3.5, 3.5, 3.0, 0.0, 0.0, 0.0]}, "states": [{"charge": 1, "net_spin_μB": 1, "structure_in_HSE06": {"point_group_within_0.04_Å": "1", "in_words": "One B lies between the sites, with 3 O at 1.35 to 1.39 Å. One Na lies between the sites, with 3 O at 2.22 to 2.28 Å, 3 O at 2.44 to 2.63 Å and 3 Si at 2.88 to 3.06 Å. One O has 1 B at 1.39 Å and 1 Si at 1.63 Å, and lies 0.57 Å from a site of O, which in the perfect crystal has 2 neighbours at a mean 1.61 Å. A site of Si, which in the perfect crystal has 4 neighbours at a mean 1.61 Å, is empty, with 4 O at 1.55 to 1.79 Å from its middle. The host's other largest moves are O by 0.41 Å, O by 0.39 Å and O by 0.31 Å. The largest moments, in μB, are 0.85 on O.", "nearest_atoms_Å": ["B 1.11 0.01 -0.12", "O 0.09 0.85 0.32", "Na -1.67 -0.50 0.38", "O 1.41 -1.07 0.65", "O 1.73 0.26 -1.29", "Si -0.42 1.96 1.40", "O -0.59 -1.64 -1.27", "O -3.74 -1.33 0.66", "O -1.79 -2.30 2.01", "O -1.68 1.25 2.19", "O -3.50 0.21 -1.38", "O 0.79 2.30 2.37", "Si -3.23 -2.71 1.36", "Si -4.62 -0.52 -0.45"]}, "Bader_charges_and_volumes_in_HSE06": "B +2.45 e and 1.5 Å³; Na +0.89 e and 8.3 Å³; O -1.67 e and 16.2 Å³; the perfect host's O -1.68 e and 18.2 Å³; the perfect host's Si +3.35 e and 2.7 Å³", "elastic_dipole_eV": {"HSE06": [3.0, 1.7, -1.5, 2.9, 1.8, 6.7], "DD-r²SCAN": [3.7, 1.7, -1.0, 2.8, 1.7, 6.8], "r²SCAN": [4.0, 2.1, -1.0, 2.6, 0.8, 6.3]}, "relaxation_volume_Å3": {"HSE06": 6.2, "DD-r²SCAN": 7.4, "r²SCAN": 8.2}, "relaxation_volume_with_the_Fermi_level_at_the_conduction_band_Å3": {"HSE06": 23.0, "DD-r²SCAN": 28.0, "r²SCAN": 23.1}, "slopes_of_the_formation_energy": {"meV_per_%_of_biaxial_strain": {"(0 0 1)": {"HSE06": -49, "DD-r²SCAN": -56, "r²SCAN": -64}}, "meV_per_%_of_strain_under_uniaxial_stress": {"[1 0 0]": {"HSE06": -19, "DD-r²SCAN": -24, "r²SCAN": -28}, "[1 1 0]": {"HSE06": -80, "DD-r²SCAN": -85, "r²SCAN": -86}, "[0 1 0]": {"HSE06": 29, "DD-r²SCAN": 38, "r²SCAN": 35}}}}, {"charge": 0, "net_spin_μB": 0, "structure_in_HSE06": {"point_group_within_0.1_Å": "1", "in_words": "One B has 4 O at 1.43 to 1.52 Å, and lies 0.27 Å from a site of Si, which in the perfect crystal has 4 neighbours at a mean 1.61 Å. One Na lies between the sites, with 3 O at 2.14 to 2.23 Å, 2 O at 2.45 to 2.52 Å, 1 B at 2.67 Å and 3 Si at 2.85 to 2.98 Å. The host's other largest moves are O by 0.39 Å, O by 0.34 Å, O by 0.32 Å and O by 0.31 Å.", "nearest_atoms_Å": ["B 1.28 0.05 -0.36", "Na -1.27 -0.11 0.42", "O 2.12 0.57 -1.39", "O 2.01 -0.60 0.70", "O 0.28 -0.91 -0.96", "O 0.45 1.16 0.26", "O -3.29 -0.93 0.78", "O -3.03 0.70 -1.20", "O -1.30 -1.85 2.15", "O -1.15 1.66 2.28", "Si -2.74 -2.28 1.52", "Si 0.11 2.25 1.37", "Si -4.15 -0.07 -0.30", "O -0.48 -3.42 -1.25"]}, "Bader_charges_and_volumes_in_HSE06": "B +2.46 e and 1.2 Å³; Na +0.88 e and 8.1 Å³", "elastic_dipole_eV": {"HSE06": [2.3, -1.8, -4.1, 0.3, -1.3, 2.3], "DD-r²SCAN": [3.1, -1.4, -3.8, 0.1, -1.5, 2.7], "r²SCAN": [3.7, -0.9, -3.2, 0.0, -1.5, 2.9]}, "relaxation_volume_Å3": {"HSE06": -4.9, "DD-r²SCAN": -2.1, "r²SCAN": 0.6}, "slopes_of_the_formation_energy": {"meV_per_%_of_biaxial_strain": {"(0 0 1)": {"HSE06": -11, "DD-r²SCAN": -23, "r²SCAN": -36}}, "meV_per_%_of_strain_under_uniaxial_stress": {"[1 0 0]": {"HSE06": -26, "DD-r²SCAN": -35, "r²SCAN": -42}, "[1 1 0]": {"HSE06": -20, "DD-r²SCAN": -29, "r²SCAN": -35}, "[0 1 0]": {"HSE06": 30, "DD-r²SCAN": 35, "r²SCAN": 32}}}}], "levels": [{"transition": "(+1/0)", "above_the_valence_band_eV": {"HSE06": 1.13, "DD-r²SCAN": 2.9, "r²SCAN": 0.27}, "growth_of_its_distance_from_the_valence_band_meV_per_GPa": {"HSE06": -69, "DD-r²SCAN": -59, "r²SCAN": -47}, "growth_of_its_distance_from_the_conduction_band_meV_per_GPa": {"HSE06": 174, "DD-r²SCAN": 188, "r²SCAN": 140}}], "agreement_of_the_methods": "Each of the defect's volumes and slopes has 3 methods. Of the 13 that aren't close to zero, they differ on the sign of 1 (the volume of the charge 0), and their range is a median 25% of the largest size. They agree on the order of the charges' volumes.", "series_in_HSE06": {"hydrostatic_pressure": {"volume_change_%": [-1.5, 0.0, 1.5], "pressure_GPa": [0.52, 0.0, -0.45], "band_gap_eV": [7.754, 7.702, 7.649], "charge_+1": {"change_in_formation_energy_meV": [20, 0, -12], "the_same_at_the_conduction_band_meV": [72, 0, -65], "mean_distance_from_B_to_its_3_nearest_O_Å": [1.366, 1.366, 1.367], "mean_distance_from_Na_to_its_4_nearest_O_Å": [2.287, 2.295, 2.303]}, "charge_0": {"change_in_formation_energy_meV": [-12, 0, 19], "mean_distance_from_B_to_its_4_nearest_O_Å": [1.474, 1.475, 1.477], "mean_distance_from_Na_to_its_3_nearest_O_Å": [2.186, 2.191, 2.195]}, "(+1/0)_above_the_valence_band_eV": [1.101, 1.133, 1.164]}, "biaxial_strain_on_(0 0 1)": {"strain_%": [-2.0, -1.0, 0.0, 1.0, 2.0], "stress_GPa": [-1.82, -0.88, 0.0, 0.78, 1.53], "volume_change_per_unit_strain": 1.85, "band_gap_eV": [7.834, 7.768, 7.702, 7.633, 7.55], "rise_of_the_valence_top_beyond_its_mean_slope_meV": [-1, -1, 0, 4, 21], "charge_+1": {"change_in_formation_energy_meV": [106, 51, 0, -42, -63], "the_same_at_the_conduction_band_meV": [238, 117, 0, -111, -216], "mean_distance_from_B_to_its_3_nearest_O_Å": [1.365, 1.366, 1.366, 1.367, 1.368], "mean_distance_from_Na_to_its_4_nearest_O_Å": [2.276, 2.286, 2.295, 2.303, 2.308]}, "charge_0": {"change_in_formation_energy_meV": [42, 16, 0, -4, 10], "mean_distance_from_B_to_its_4_nearest_O_Å": [1.472, 1.474, 1.475, 1.477, 1.479], "mean_distance_from_Na_to_its_3_nearest_O_Å": [2.173, 2.183, 2.191, 2.197, 2.2]}, "(+1/0)_above_the_valence_band_eV": [1.069, 1.098, 1.133, 1.171, 1.206]}, "uniaxial_stress_along_[1 0 0]_unless_another_is_named": {"strain_%": [-1.0, 0.0, 1.0], "stress_GPa": [-0.8, 0.0, 0.8], "volume_change_per_unit_strain": 0.89, "band_gap_eV": [7.733, 7.702, 7.657], "rise_of_the_valence_top_beyond_its_mean_slope_meV": [0, 0, 13], "charge_+1": {"direction": ["[0 1 0]", null, "[1 1 0]"], "change_in_formation_energy_meV": [-28, 0, -67], "the_same_at_the_conduction_band_meV": [3, 0, -112], "mean_distance_from_B_to_its_3_nearest_O_Å": [1.366, 1.366, 1.366], "mean_distance_from_Na_to_its_4_nearest_O_Å": [2.295, 2.295, 2.3]}, "charge_0": {"direction": ["[0 1 0]", null, "[1 0 0]"], "change_in_formation_energy_meV": [-29, 0, -21], "mean_distance_from_B_to_its_4_nearest_O_Å": [1.475, 1.475, 1.476], "mean_distance_from_Na_to_its_3_nearest_O_Å": [2.193, 2.191, 2.193]}, "(+1/0)_above_the_valence_band_eV": [1.132, 1.133, 1.179]}}, "run_times": ["HSE06 relaxation and search for lower states of the perfect supercell, in the DFT code (144 atoms): 24 s on one H200.", "HSE06 relaxation and search for lower states, in the DFT code, 3 runs (145 atoms): 26 to 45 s each on one H100.", "HSE06 relaxations and searches for lower states under strain of the perfect supercell, in the DFT code, 2 runs (144 atoms): 36 to 37 s each on one H100.", "HSE06 relaxations and searches for lower states under strain of the perfect supercell, in the DFT code, 3 runs (144 atoms): 38 to 68 s each on one H200.", "HSE06 relaxations and searches for lower states under strain, in the DFT code, 2 runs (145 atoms): 140 to 214 s each on one H100.", "DD-r²SCAN relaxation and search for lower states of the perfect supercell, in the DFT code (144 atoms): 47 s on one H200.", "DD-r²SCAN relaxation and search for lower states, in the DFT code, 2 runs (145 atoms): 39 to 58 s each on one H100.", "r²SCAN relaxation and search for lower states of the perfect supercell, in the DFT code (144 atoms): 97 s on 8 vCPUs (AMD EPYC).", "r²SCAN relaxation and search for lower states, in the DFT code, 2 runs (145 atoms): 128 to 224 s each on 8 vCPUs (AMD EPYC, Intel Xeon)."]}